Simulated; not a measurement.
{"series": "Thermal ALD on TiSi(210) from TiCpCl3", "what_changes": "the co-reactant", "about": "These values are gathered from the members' own records, and the series may have further members that aren't given here. A pair of members is compared in the methods that have both. The methods disagree on it if two put it in opposite orders, each by more than any stated margin, and it's otherwise too close to tell if one is within that margin. Signs are counted likewise. A percentage is null where the mean size is within the margin. Agreement between methods doesn't show that they're right.", "quantities": [{"quantity": "the lowest temperature at which the film grows, limited or not, in K", "methods_and_checks": ["Our own mean-field simulations of thermal ALD on one face of the film, every 25 °C from 50 to 650 °C, with rate constants from plane-wave DFT: rev-vdW-DF2's structures and vibrations, and each functional's single points. Doses are 10 Pa of the precursor for 2 s and 100 Pa of each co-reactant for 10 s. optB88-vdW is close kin to rev-vdW-DF2, and RPBE has no dispersion, which can give a molecule a false barrier to landing. The model has only the film's own surface and buries free carbon only where a quantity says so, so it can miss the decomposition that ends a real window. It assumes that by-products never return, so that an uphill cycle can run, that a dose of Si or B limits itself, and that just one layer of a compound film can react in a cycle, and mixes freely. It also assumes that H and a co-reactant's own species don't crowd the precursor's, though in DFT's layers they do. Many windows rest on that, so a note gives rev-vdW-DF2's value with shared crowding where it differs. Each cycle has its own list of steps, whose choice can change a carbon-bearing precursor's growth hundreds of times, and decide whether there is any. A full layer can jam, since a step's products need their whole size in it, which can give a false lack of growth. Growth can be very sensitive to those sizes: making one residue 7% smaller cut one cycle's a hundredfold, and giving fragments that differ only in H their own sizes, in place of one, moved some onsets by over 200 K, in several functionals alike. Growth counts as the film's where it's near its composition, the precursor doesn't go on depositing with its residues, and no one foreign solid stays favoured, with over one atom a nm² of its foreign elements on the face, through all the doses (in unlimited growth, the precursor's) of the last cycle, or of most of the last ones where they swing. One usually is after some dose, so a real film may be impure. Growth doesn't count as self-limited where a longer dose of the precursor, or of a co-reactant with Al or Zn, was found to raise the deposit steeply, to several layers. All four functionals put every checked deposition from a halide, a carbonyl or RuO4 too far uphill, by about half of its enthalpy's mean size, so a lack of growth, or etching, may be false even where they agree. This model missed our pass mark against published processes (70% of each outcome right, and temperatures within 50 K, better than guessing their median and 75% in order). So did an earlier version, whose cases guided its changes. It ran at its own doses, on flat faces, and is fitted to no case, but wasn't built blind to any. Growth counted, self-limited or not, at any temperature that the paper tried, unless one foreign solid stayed favoured. The figures are rev-vdW-DF2's. Its new cases are too few for a pass. Of 6 processes that grew the metal, it grew it in 3, but all of those are just old cases with one more dose. In 6 that grew an oxide or a nitride, it grew no metal, but nothing else either. For 7 precursors, its temperatures of decomposition were a mean 219 K from the published ones (42% of the absolute temperature; +162 K with its sign), or 120 K (23%; +40 K) if their carbon can become graphite, against 85 K for guessing their median. Many of the published ones are only upper bounds, and one is disputed. On the old cases, which are no test of the changes, it grew the metal in 19 of the 24 that did (RPBE in 4, and rev-vdW-DF2 in 2 if every adsorbate crowds every other), and wrongly in 3 of the 11 that didn't. It was off by 78 K (16%; +58 K) in 18 lowest reported temperatures of growth, against 47 K for guessing, and by 267 K (50%; +255 K) in 8 of decomposition, or 126 K (24%; +37 K) with graphite, against 86 K. Temperatures outside 50 to 650 °C count as those ends, and without graphite 9 of the 15 precursors didn't decompose below 650 °C. Most of the processes that grew the metal burn the ligands of Ru, Rh or Ir, and none confirms the model's growth from a chloride, or of a silicide or an aluminide. The model also missed our pass mark on published processes for Co, Cu, Ni, Pt, W and four nitrides, with no silicide or aluminide among them. They were listed beforehand, but the model was then changed after runs on closely related cycles, and a few weren't calculated. In rev-vdW-DF2 it grew the metal in 13 of 15 that did (7 if every adsorbate crowds every other, and 4 in RPBE), though two of those were only a Cu precursor's own decomposition. The count stayed at 13 until more of nitrogen's steps were added, which made it 14, but that came after these results had been seen, so the gain is no test. It grew the metal in just 2 of 12 more that had been set aside as poorer tests. It grew a conducting nitride in 2 of 10 that did, and only from 450 °C. Of 28 that gave an oxide, another nitride or nothing, it wrongly grew the conductor in 11 (4 with that crowding), and nothing in 14. With O₂ or O₃ as the only co-reactant, all 12 processes of Co, Cu, Ni and W really gave oxides, but it gave the metal in 7. It was off by a mean 122 K (23% of the absolute temperature; +89 K with its sign) in 11 lowest reported temperatures of growth, most of all on the nitrides, against 79 K for guessing their median. In 11 temperatures of decomposition, many only bounds and none on Cu or Ni, it was off by 264 K (51%; +264 K), or 135 K (26%; +84 K) with graphite, against 66 K. Those figures count as 650 °C the 2 that didn't grow below that, and the 7 that didn't decompose (1 with graphite)."], "members": [{"member": "Si2Cl6 and then H2", "note": "None up to 923 K in rev-vdW-DF2, optB88-vdW and RPBE. With shared crowding, 798 K. The cycles already deposit from 648 K in r²SCAN+rVV10 (solid SiC), and only the favouring of that solid keeps this from counting. How much of it would form wasn't calculated. At 525 °C in r²SCAN+rVV10 the deposit's ratio of Si to Ti is over an eighth off 1, so some or all of it is another silicide or the metal, though it counts as TiSi. The precursor's carbon has no sink in the model's main runs, so any that stays shuts the face, and limits the growth by assumption. A lack of deposition by the precursor alone, or a window's upper end, is therefore no sign that it's stable. In the other limit, if its carbon can also become graphite with no barrier, which may be too easy, the precursor alone first goes on depositing at 350 °C in rev-vdW-DF2. Only bare C atoms and chains become graphite, so any other fragments can jam the face, and delay that by over 100 K. At 375 to 400 °C in rev-vdW-DF2; 400 °C in optB88-vdW the cycles don't settle, but swing, and their mean is given. Such swings need the model's uniform layer, and may not be real. Up to 400 °C the film is etched as TiCl4 in only some functionals (375 to 400 °C in optB88-vdW), so that may be their error. In rev-vdW-DF2 at 375 °C a dose converts or removes nearly all of the main solid in the one layer within reach, so with a deeper reach it might go on.", "r²SCAN+rVV10": 748.0}, {"member": "Si2H6", "note": "None up to 923 K in rev-vdW-DF2, r²SCAN+rVV10, optB88-vdW and RPBE. The precursor's carbon has no sink in the model's main runs, so any that stays shuts the face, and limits the growth by assumption. A lack of deposition by the precursor alone, or a window's upper end, is therefore no sign that it's stable. In the other limit, if its carbon can also become graphite with no barrier, which may be too easy, the precursor alone first goes on depositing at 350 °C in rev-vdW-DF2. Only bare C atoms and chains become graphite, so any other fragments can jam the face, and delay that by over 100 K. "}, {"member": "Si3H8", "note": "None up to 923 K in rev-vdW-DF2, r²SCAN+rVV10, optB88-vdW and RPBE. The precursor's carbon has no sink in the model's main runs, so any that stays shuts the face, and limits the growth by assumption. A lack of deposition by the precursor alone, or a window's upper end, is therefore no sign that it's stable. In the other limit, if its carbon can also become graphite with no barrier, which may be too easy, the precursor alone first goes on depositing at 350 °C in rev-vdW-DF2. Only bare C atoms and chains become graphite, so any other fragments can jam the face, and delay that by over 100 K. "}, {"member": "SiCl4 and then H2", "note": "None up to 923 K in rev-vdW-DF2, optB88-vdW and RPBE. With shared crowding, 798 K. The cycles already deposit from 648 K in r²SCAN+rVV10 (solid TiC), and only the favouring of that solid keeps this from counting. How much of it would form wasn't calculated. At 475 to 500 °C in r²SCAN+rVV10 the deposit's ratio of Si to Ti is over an eighth off 1, so some or all of it is another silicide or the metal, though it counts as TiSi. The precursor's carbon has no sink in the model's main runs, so any that stays shuts the face, and limits the growth by assumption. A lack of deposition by the precursor alone, or a window's upper end, is therefore no sign that it's stable. In the other limit, if its carbon can also become graphite with no barrier, which may be too easy, the precursor alone first goes on depositing at 350 °C in rev-vdW-DF2. Only bare C atoms and chains become graphite, so any other fragments can jam the face, and delay that by over 100 K. At 375 to 400 °C in rev-vdW-DF2; 400 °C in r²SCAN+rVV10; 400 °C in optB88-vdW the cycles don't settle, but swing, and their mean is given. Such swings need the model's uniform layer, and may not be real.", "r²SCAN+rVV10": 748.0}, {"member": "SiH2Cl2", "note": "None up to 923 K in rev-vdW-DF2, r²SCAN+rVV10, optB88-vdW and RPBE. The precursor's carbon has no sink in the model's main runs, so any that stays shuts the face, and limits the growth by assumption. A lack of deposition by the precursor alone, or a window's upper end, is therefore no sign that it's stable. In the other limit, if its carbon can also become graphite with no barrier, which may be too easy, the precursor alone first goes on depositing at 350 °C in rev-vdW-DF2. Only bare C atoms and chains become graphite, so any other fragments can jam the face, and delay that by over 100 K. "}, {"member": "SiH2I2", "note": "None up to 923 K in rev-vdW-DF2, r²SCAN+rVV10, optB88-vdW and RPBE. The precursor's carbon has no sink in the model's main runs, so any that stays shuts the face, and limits the growth by assumption. A lack of deposition by the precursor alone, or a window's upper end, is therefore no sign that it's stable. In the other limit, if its carbon can also become graphite with no barrier, which may be too easy, the precursor alone first goes on depositing at 350 °C in rev-vdW-DF2. Only bare C atoms and chains become graphite, so any other fragments can jam the face, and delay that by over 100 K. At 400 °C in optB88-vdW the cycles don't settle, but swing, and their mean is given. Such swings need the model's uniform layer, and may not be real."}, {"member": "SiH3CH3", "note": "None up to 923 K in rev-vdW-DF2, r²SCAN+rVV10, optB88-vdW and RPBE. The precursor's carbon has no sink in the model's main runs, so any that stays shuts the face, and limits the growth by assumption. A lack of deposition by the precursor alone, or a window's upper end, is therefore no sign that it's stable. In the other limit, if its carbon can also become graphite with no barrier, which may be too easy, the precursor alone first goes on depositing at 350 °C in rev-vdW-DF2. Only bare C atoms and chains become graphite, so any other fragments can jam the face, and delay that by over 100 K. "}, {"member": "SiH3Cl", "note": "None up to 923 K in rev-vdW-DF2, r²SCAN+rVV10, optB88-vdW and RPBE. The precursor's carbon has no sink in the model's main runs, so any that stays shuts the face, and limits the growth by assumption. A lack of deposition by the precursor alone, or a window's upper end, is therefore no sign that it's stable. In the other limit, if its carbon can also become graphite with no barrier, which may be too easy, the precursor alone first goes on depositing at 350 °C in rev-vdW-DF2. Only bare C atoms and chains become graphite, so any other fragments can jam the face, and delay that by over 100 K. "}, {"member": "SiH3N(CH3)2", "note": "None up to 923 K in rev-vdW-DF2, r²SCAN+rVV10, optB88-vdW and RPBE. The precursor's carbon has no sink in the model's main runs, so any that stays shuts the face, and limits the growth by assumption. A lack of deposition by the precursor alone, or a window's upper end, is therefore no sign that it's stable. In the other limit, if its carbon can also become graphite with no barrier, which may be too easy, the precursor alone first goes on depositing at 350 °C in rev-vdW-DF2. Only bare C atoms and chains become graphite, so any other fragments can jam the face, and delay that by over 100 K. "}, {"member": "SiH4", "note": "None up to 923 K in rev-vdW-DF2, r²SCAN+rVV10, optB88-vdW and RPBE. The precursor's carbon has no sink in the model's main runs, so any that stays shuts the face, and limits the growth by assumption. A lack of deposition by the precursor alone, or a window's upper end, is therefore no sign that it's stable. In the other limit, if its carbon can also become graphite with no barrier, which may be too easy, the precursor alone first goes on depositing at 350 °C in rev-vdW-DF2. Only bare C atoms and chains become graphite, so any other fragments can jam the face, and delay that by over 100 K. "}, {"member": "SiH4 and then H2", "note": "None up to 923 K in rev-vdW-DF2, r²SCAN+rVV10, optB88-vdW and RPBE. The precursor's carbon has no sink in the model's main runs, so any that stays shuts the face, and limits the growth by assumption. A lack of deposition by the precursor alone, or a window's upper end, is therefore no sign that it's stable. In the other limit, if its carbon can also become graphite with no barrier, which may be too easy, the precursor alone first goes on depositing at 350 °C in rev-vdW-DF2. Only bare C atoms and chains become graphite, so any other fragments can jam the face, and delay that by over 100 K. At 375 to 400 °C in rev-vdW-DF2; 400 °C in r²SCAN+rVV10; 375 to 400 °C in optB88-vdW the cycles don't settle, but swing, and their mean is given. Such swings need the model's uniform layer, and may not be real."}, {"member": "SiHCl3 and then H2", "note": "None up to 923 K in rev-vdW-DF2, optB88-vdW and RPBE. The cycles already deposit from 648 K in r²SCAN+rVV10 (solid TiC), and only the favouring of that solid keeps this from counting. How much of it would form wasn't calculated. The precursor's carbon has no sink in the model's main runs, so any that stays shuts the face, and limits the growth by assumption. A lack of deposition by the precursor alone, or a window's upper end, is therefore no sign that it's stable. In the other limit, if its carbon can also become graphite with no barrier, which may be too easy, the precursor alone first goes on depositing at 350 °C in rev-vdW-DF2. Only bare C atoms and chains become graphite, so any other fragments can jam the face, and delay that by over 100 K. At 375 to 400 °C in rev-vdW-DF2; 375 to 400 °C in optB88-vdW the cycles don't settle, but swing, and their mean is given. Such swings need the model's uniform layer, and may not be real. Up to 400 °C the film is etched as TiCl4 in only some functionals (350 to 400 °C in optB88-vdW; 300 to 400 °C in RPBE), so that may be their error. In rev-vdW-DF2 at 275 to 300 and 350 to 400 °C a dose converts or removes nearly all of the main solid in the one layer within reach, so with a deeper reach it might go on.", "r²SCAN+rVV10": 748.0}]}, {"quantity": "the width of the film's window of self-limited growth up to 400 °C, in K (25 for each temperature in it)", "methods_and_checks": ["Our own mean-field simulations of thermal ALD on one face of the film, every 25 °C from 50 to 650 °C, with rate constants from plane-wave DFT: rev-vdW-DF2's structures and vibrations, and each functional's single points. Doses are 10 Pa of the precursor for 2 s and 100 Pa of each co-reactant for 10 s. optB88-vdW is close kin to rev-vdW-DF2, and RPBE has no dispersion, which can give a molecule a false barrier to landing. The model has only the film's own surface and buries free carbon only where a quantity says so, so it can miss the decomposition that ends a real window. It assumes that by-products never return, so that an uphill cycle can run, that a dose of Si or B limits itself, and that just one layer of a compound film can react in a cycle, and mixes freely. It also assumes that H and a co-reactant's own species don't crowd the precursor's, though in DFT's layers they do. Many windows rest on that, so a note gives rev-vdW-DF2's value with shared crowding where it differs. Each cycle has its own list of steps, whose choice can change a carbon-bearing precursor's growth hundreds of times, and decide whether there is any. A full layer can jam, since a step's products need their whole size in it, which can give a false lack of growth. Growth can be very sensitive to those sizes: making one residue 7% smaller cut one cycle's a hundredfold, and giving fragments that differ only in H their own sizes, in place of one, moved some onsets by over 200 K, in several functionals alike. Growth counts as the film's where it's near its composition, the precursor doesn't go on depositing with its residues, and no one foreign solid stays favoured, with over one atom a nm² of its foreign elements on the face, through all the doses (in unlimited growth, the precursor's) of the last cycle, or of most of the last ones where they swing. One usually is after some dose, so a real film may be impure. Growth doesn't count as self-limited where a longer dose of the precursor, or of a co-reactant with Al or Zn, was found to raise the deposit steeply, to several layers. All four functionals put every checked deposition from a halide, a carbonyl or RuO4 too far uphill, by about half of its enthalpy's mean size, so a lack of growth, or etching, may be false even where they agree. This model missed our pass mark against published processes (70% of each outcome right, and temperatures within 50 K, better than guessing their median and 75% in order). So did an earlier version, whose cases guided its changes. It ran at its own doses, on flat faces, and is fitted to no case, but wasn't built blind to any. Growth counted, self-limited or not, at any temperature that the paper tried, unless one foreign solid stayed favoured. The figures are rev-vdW-DF2's. Its new cases are too few for a pass. Of 6 processes that grew the metal, it grew it in 3, but all of those are just old cases with one more dose. In 6 that grew an oxide or a nitride, it grew no metal, but nothing else either. For 7 precursors, its temperatures of decomposition were a mean 219 K from the published ones (42% of the absolute temperature; +162 K with its sign), or 120 K (23%; +40 K) if their carbon can become graphite, against 85 K for guessing their median. Many of the published ones are only upper bounds, and one is disputed. On the old cases, which are no test of the changes, it grew the metal in 19 of the 24 that did (RPBE in 4, and rev-vdW-DF2 in 2 if every adsorbate crowds every other), and wrongly in 3 of the 11 that didn't. It was off by 78 K (16%; +58 K) in 18 lowest reported temperatures of growth, against 47 K for guessing, and by 267 K (50%; +255 K) in 8 of decomposition, or 126 K (24%; +37 K) with graphite, against 86 K. Temperatures outside 50 to 650 °C count as those ends, and without graphite 9 of the 15 precursors didn't decompose below 650 °C. Most of the processes that grew the metal burn the ligands of Ru, Rh or Ir, and none confirms the model's growth from a chloride, or of a silicide or an aluminide. The model also missed our pass mark on published processes for Co, Cu, Ni, Pt, W and four nitrides, with no silicide or aluminide among them. They were listed beforehand, but the model was then changed after runs on closely related cycles, and a few weren't calculated. In rev-vdW-DF2 it grew the metal in 13 of 15 that did (7 if every adsorbate crowds every other, and 4 in RPBE), though two of those were only a Cu precursor's own decomposition. The count stayed at 13 until more of nitrogen's steps were added, which made it 14, but that came after these results had been seen, so the gain is no test. It grew the metal in just 2 of 12 more that had been set aside as poorer tests. It grew a conducting nitride in 2 of 10 that did, and only from 450 °C. Of 28 that gave an oxide, another nitride or nothing, it wrongly grew the conductor in 11 (4 with that crowding), and nothing in 14. With O₂ or O₃ as the only co-reactant, all 12 processes of Co, Cu, Ni and W really gave oxides, but it gave the metal in 7. It was off by a mean 122 K (23% of the absolute temperature; +89 K with its sign) in 11 lowest reported temperatures of growth, most of all on the nitrides, against 79 K for guessing their median. In 11 temperatures of decomposition, many only bounds and none on Cu or Ni, it was off by 264 K (51%; +264 K), or 135 K (26%; +84 K) with graphite, against 66 K. Those figures count as 650 °C the 2 that didn't grow below that, and the 7 that didn't decompose (1 with graphite)."], "members": [{"member": "Si2Cl6 and then H2", "note": "At 525 °C in r²SCAN+rVV10 the deposit's ratio of Si to Ti is over an eighth off 1, so some or all of it is another silicide or the metal, though it counts as TiSi. The precursor's carbon has no sink in the model's main runs, so any that stays shuts the face, and limits the growth by assumption. A lack of deposition by the precursor alone, or a window's upper end, is therefore no sign that it's stable. In the other limit, if its carbon can also become graphite with no barrier, which may be too easy, the precursor alone first goes on depositing at 350 °C in rev-vdW-DF2. Only bare C atoms and chains become graphite, so any other fragments can jam the face, and delay that by over 100 K. At 375 to 400 °C in rev-vdW-DF2; 400 °C in optB88-vdW the cycles don't settle, but swing, and their mean is given. Such swings need the model's uniform layer, and may not be real. Up to 400 °C the film is etched as TiCl4 in only some functionals (375 to 400 °C in optB88-vdW), so that may be their error. In rev-vdW-DF2 at 375 °C a dose converts or removes nearly all of the main solid in the one layer within reach, so with a deeper reach it might go on.", "rev-vdW-DF2": 0.0, "r²SCAN+rVV10": 0.0, "optB88-vdW": 0.0, "RPBE": 0.0}, {"member": "Si2H6", "note": "The precursor's carbon has no sink in the model's main runs, so any that stays shuts the face, and limits the growth by assumption. A lack of deposition by the precursor alone, or a window's upper end, is therefore no sign that it's stable. In the other limit, if its carbon can also become graphite with no barrier, which may be too easy, the precursor alone first goes on depositing at 350 °C in rev-vdW-DF2. Only bare C atoms and chains become graphite, so any other fragments can jam the face, and delay that by over 100 K. ", "rev-vdW-DF2": 0.0, "r²SCAN+rVV10": 0.0, "optB88-vdW": 0.0, "RPBE": 0.0}, {"member": "Si3H8", "note": "The precursor's carbon has no sink in the model's main runs, so any that stays shuts the face, and limits the growth by assumption. A lack of deposition by the precursor alone, or a window's upper end, is therefore no sign that it's stable. In the other limit, if its carbon can also become graphite with no barrier, which may be too easy, the precursor alone first goes on depositing at 350 °C in rev-vdW-DF2. Only bare C atoms and chains become graphite, so any other fragments can jam the face, and delay that by over 100 K. ", "rev-vdW-DF2": 0.0, "r²SCAN+rVV10": 0.0, "optB88-vdW": 0.0, "RPBE": 0.0}, {"member": "SiCl4 and then H2", "note": "At 475 to 500 °C in r²SCAN+rVV10 the deposit's ratio of Si to Ti is over an eighth off 1, so some or all of it is another silicide or the metal, though it counts as TiSi. The precursor's carbon has no sink in the model's main runs, so any that stays shuts the face, and limits the growth by assumption. A lack of deposition by the precursor alone, or a window's upper end, is therefore no sign that it's stable. In the other limit, if its carbon can also become graphite with no barrier, which may be too easy, the precursor alone first goes on depositing at 350 °C in rev-vdW-DF2. Only bare C atoms and chains become graphite, so any other fragments can jam the face, and delay that by over 100 K. At 375 to 400 °C in rev-vdW-DF2; 400 °C in r²SCAN+rVV10; 400 °C in optB88-vdW the cycles don't settle, but swing, and their mean is given. Such swings need the model's uniform layer, and may not be real.", "rev-vdW-DF2": 0.0, "r²SCAN+rVV10": 0.0, "optB88-vdW": 0.0, "RPBE": 0.0}, {"member": "SiH2Cl2", "note": "The precursor's carbon has no sink in the model's main runs, so any that stays shuts the face, and limits the growth by assumption. A lack of deposition by the precursor alone, or a window's upper end, is therefore no sign that it's stable. In the other limit, if its carbon can also become graphite with no barrier, which may be too easy, the precursor alone first goes on depositing at 350 °C in rev-vdW-DF2. Only bare C atoms and chains become graphite, so any other fragments can jam the face, and delay that by over 100 K. ", "rev-vdW-DF2": 0.0, "r²SCAN+rVV10": 0.0, "optB88-vdW": 0.0, "RPBE": 0.0}, {"member": "SiH2I2", "note": "The precursor's carbon has no sink in the model's main runs, so any that stays shuts the face, and limits the growth by assumption. A lack of deposition by the precursor alone, or a window's upper end, is therefore no sign that it's stable. In the other limit, if its carbon can also become graphite with no barrier, which may be too easy, the precursor alone first goes on depositing at 350 °C in rev-vdW-DF2. Only bare C atoms and chains become graphite, so any other fragments can jam the face, and delay that by over 100 K. At 400 °C in optB88-vdW the cycles don't settle, but swing, and their mean is given. Such swings need the model's uniform layer, and may not be real.", "rev-vdW-DF2": 0.0, "r²SCAN+rVV10": 0.0, "optB88-vdW": 0.0, "RPBE": 0.0}, {"member": "SiH3CH3", "note": "The precursor's carbon has no sink in the model's main runs, so any that stays shuts the face, and limits the growth by assumption. A lack of deposition by the precursor alone, or a window's upper end, is therefore no sign that it's stable. In the other limit, if its carbon can also become graphite with no barrier, which may be too easy, the precursor alone first goes on depositing at 350 °C in rev-vdW-DF2. Only bare C atoms and chains become graphite, so any other fragments can jam the face, and delay that by over 100 K. ", "rev-vdW-DF2": 0.0, "r²SCAN+rVV10": 0.0, "optB88-vdW": 0.0, "RPBE": 0.0}, {"member": "SiH3Cl", "note": "The precursor's carbon has no sink in the model's main runs, so any that stays shuts the face, and limits the growth by assumption. A lack of deposition by the precursor alone, or a window's upper end, is therefore no sign that it's stable. In the other limit, if its carbon can also become graphite with no barrier, which may be too easy, the precursor alone first goes on depositing at 350 °C in rev-vdW-DF2. Only bare C atoms and chains become graphite, so any other fragments can jam the face, and delay that by over 100 K. ", "rev-vdW-DF2": 0.0, "r²SCAN+rVV10": 0.0, "optB88-vdW": 0.0, "RPBE": 0.0}, {"member": "SiH3N(CH3)2", "note": "The precursor's carbon has no sink in the model's main runs, so any that stays shuts the face, and limits the growth by assumption. A lack of deposition by the precursor alone, or a window's upper end, is therefore no sign that it's stable. In the other limit, if its carbon can also become graphite with no barrier, which may be too easy, the precursor alone first goes on depositing at 350 °C in rev-vdW-DF2. Only bare C atoms and chains become graphite, so any other fragments can jam the face, and delay that by over 100 K. ", "rev-vdW-DF2": 0.0, "r²SCAN+rVV10": 0.0, "optB88-vdW": 0.0, "RPBE": 0.0}, {"member": "SiH4", "note": "The precursor's carbon has no sink in the model's main runs, so any that stays shuts the face, and limits the growth by assumption. A lack of deposition by the precursor alone, or a window's upper end, is therefore no sign that it's stable. In the other limit, if its carbon can also become graphite with no barrier, which may be too easy, the precursor alone first goes on depositing at 350 °C in rev-vdW-DF2. Only bare C atoms and chains become graphite, so any other fragments can jam the face, and delay that by over 100 K. ", "rev-vdW-DF2": 0.0, "r²SCAN+rVV10": 0.0, "optB88-vdW": 0.0, "RPBE": 0.0}, {"member": "SiH4 and then H2", "note": "The precursor's carbon has no sink in the model's main runs, so any that stays shuts the face, and limits the growth by assumption. A lack of deposition by the precursor alone, or a window's upper end, is therefore no sign that it's stable. In the other limit, if its carbon can also become graphite with no barrier, which may be too easy, the precursor alone first goes on depositing at 350 °C in rev-vdW-DF2. Only bare C atoms and chains become graphite, so any other fragments can jam the face, and delay that by over 100 K. At 375 to 400 °C in rev-vdW-DF2; 400 °C in r²SCAN+rVV10; 375 to 400 °C in optB88-vdW the cycles don't settle, but swing, and their mean is given. Such swings need the model's uniform layer, and may not be real.", "rev-vdW-DF2": 0.0, "r²SCAN+rVV10": 0.0, "optB88-vdW": 0.0, "RPBE": 0.0}, {"member": "SiHCl3 and then H2", "note": "The precursor's carbon has no sink in the model's main runs, so any that stays shuts the face, and limits the growth by assumption. A lack of deposition by the precursor alone, or a window's upper end, is therefore no sign that it's stable. In the other limit, if its carbon can also become graphite with no barrier, which may be too easy, the precursor alone first goes on depositing at 350 °C in rev-vdW-DF2. Only bare C atoms and chains become graphite, so any other fragments can jam the face, and delay that by over 100 K. At 375 to 400 °C in rev-vdW-DF2; 375 to 400 °C in optB88-vdW the cycles don't settle, but swing, and their mean is given. Such swings need the model's uniform layer, and may not be real. Up to 400 °C the film is etched as TiCl4 in only some functionals (350 to 400 °C in optB88-vdW; 300 to 400 °C in RPBE), so that may be their error. In rev-vdW-DF2 at 275 to 300 and 350 to 400 °C a dose converts or removes nearly all of the main solid in the one layer within reach, so with a deeper reach it might go on.", "rev-vdW-DF2": 0.0, "r²SCAN+rVV10": 0.0, "optB88-vdW": 0.0, "RPBE": 0.0}], "agreement": {"margin": 25.0, "all methods but RPBE": {"on_each_member's_sign": {"agree": 0, "disagree": 0, "too_close_to_tell": 12}, "on_each_pair's_order": {"agree": 0, "disagree": 0, "too_close_to_tell": 66}}, "all methods": {"on_each_member's_sign": {"agree": 0, "disagree": 0, "too_close_to_tell": 12}, "on_each_pair's_order": {"agree": 0, "disagree": 0, "too_close_to_tell": 66}}, "r²SCAN+rVV10 against rev-vdW-DF2": {"on_each_member's_sign": {"agree": 0, "disagree": 0, "too_close_to_tell": 12}, "on_each_pair's_order": {"agree": 0, "disagree": 0, "too_close_to_tell": 66}, "mean_difference": 0.0, "mean_absolute_difference_as_percent_of_the_mean_size": null, "mean_absolute_difference_in_changes_between_members_as_percent_of_their_mean_size": null}, "optB88-vdW against rev-vdW-DF2": {"on_each_member's_sign": {"agree": 0, "disagree": 0, "too_close_to_tell": 12}, "on_each_pair's_order": {"agree": 0, "disagree": 0, "too_close_to_tell": 66}, "mean_difference": 0.0, "mean_absolute_difference_as_percent_of_the_mean_size": null, "mean_absolute_difference_in_changes_between_members_as_percent_of_their_mean_size": null}, "RPBE against rev-vdW-DF2": {"on_each_member's_sign": {"agree": 0, "disagree": 0, "too_close_to_tell": 12}, "on_each_pair's_order": {"agree": 0, "disagree": 0, "too_close_to_tell": 66}, "mean_difference": 0.0, "mean_absolute_difference_as_percent_of_the_mean_size": null, "mean_absolute_difference_in_changes_between_members_as_percent_of_their_mean_size": null}}}]}